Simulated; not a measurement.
{"formula": "Ba5SiSb2", "space_group": "Pnma", "property": "effective masses", "method": {"name": "r²SCAN+rVV10 without spin–orbit coupling or phonons, as the bare bands' conductivity masses, averaged over each edge's carriers at 300 K", "program": "The DFT code and BoltzTraP2 26.3.1", "known_error": "In our tests against HSE06 with spin–orbit coupling, r²SCAN's mean masses were 8% off for the electrons of 12 semiconductors and 13% off for the holes of nine, which were mostly too light."}, "notes": ["A carrier's mass is the harmonic mean over directions.", "The distance to the next band is the least at one k-point, among the states within 0.1 eV of the edge.", "Coordinates of k are in the reciprocal axes of the conventional cell.", "The remaining notes are on the crystal's structure and ground state.", "Without spin–orbit coupling, a narrow gap in r²SCAN+rVV10 of a compound of Sb, Te, Hg or Tl can be too wide as well as too narrow."], "structure": {"cell": {"a": 14.007, "b": 10.414, "c": 8.885}, "sites": [["Ba", "4c", -0.0003, 0.25, 0.0568], ["Ba", "4c", 0.2011, 0.25, 0.6501], ["Ba", "4c", 0.2835, 0.25, 0.1716], ["Ba", "8d", 0.0756, 0.5263, 0.3179], ["Si", "4c", 0.0116, 0.25, 0.4403], ["Sb", "8d", 0.1685, 0.0057, 0.9382]], "relaxed_in": "r²SCAN+rVV10", "starting_structure": "a guess, made by putting other elements into another crystal's structure, and relaxing or resizing it with learned potentials"}, "values": {"electron_mass_mₑ": 0.84, "electron_masses_by_direction_mₑ": {"along b": 0.71, "along a": 0.88, "along c": 0.99}, "electron_density_of_states_mass_mₑ": 1.0, "effective_density_of_conduction_states_at_300_K_per_cm3": 2.5e+19, "conduction_bottom_at": "Γ", "distance_to_the_next_conduction_band_eV": 0.01, "hole_mass_mₑ": 1.2, "hole_masses_by_direction_mₑ": {"along a": 0.91, "along b": 0.98, "along c": 2.5}, "hole_density_of_states_mass_mₑ": 1.9, "effective_density_of_valence_states_at_300_K_per_cm3": 6.4e+19, "valence_top_at": "near k = (0, 0, 0.21)", "distance_to_the_next_valence_band_eV": 0.0}, "ground_state": {"method": "r²SCAN+rVV10", "program": "dft", "energy_above_hull_meV_per_atom": 0, "magnetic_order": "none"}, "run_times": {"this_property": ["r²SCAN+rVV10 single point with band energies, 7 runs (32 atoms, 24 k-points): from 14 s (bands at 1 k-point) to 3.1 min (bands at 320 k-points) on 16 vCPUs (AMD EPYC), summing to 10 min.", "BoltzTraP2, band interpolation and Boltzmann transport (32 atoms, 17 bands, 347 irreducible k-points): 7 s on 4 vCPUs (Intel Xeon).", "Together these used 2.8 vCPU-hours."]}}